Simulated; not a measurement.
{"formula": "Sc3Pt3CuGe2", "space_group": "P-62m", "property": "orbital make-up of the electronic states", "method": {"name": "r²SCAN, with Löwdin's projections of the states", "program": "our DFT code", "known_error": "In our tests on 61 crystals, our DFT code and VASP agreed within 0.05 eV on a centre and 1 point on a share nine times in ten, but another choice of orbitals often changes a share by 10 to 60% of itself, and typically moves a centre by 0.1 eV, or by 0.3 for an early metal's d and 0.7 for a metal's p."}, "notes": ["Our DFT code projects the states on free atoms' orbitals, made orthogonal by Löwdin's method, and our own script averages over energy, so counts and shares are approximate.", "A shell's centre is the mean energy of the middle 80% of its filled states, over all its element's atoms, and its marks are the means around their 10% and 90% points. Its count includes its share of the bonds, so a formally empty shell has one too.", "Energies are from the Fermi level, and states are counted down to −12 eV, or −17 for Sc 3d, Ge 4s and Ge 4p. A shell may have gaps between its marks, so its centre is a mean and needn't be a level. Weight in a distant band can pull a mark far out, and the centre too.", "Densities of states are of both spins, and are converged to about 5%, except beside narrow peaks and in dips. Those at the Fermi level are averaged over about 0.1 eV, so beside a steep edge they take in its tail.", "The rest of the states lies in shells that aren't named, such as most elements' outer s, or in no orbital, as between the atoms. Most metals' empty p shells aren't projected on, so their neighbours' counts and shares take in part of that weight.", "The d shell of Sc is wide enough to take in part of the neighbours' states, so its weight in the filled states and at the Fermi level can be too high.", "These states are calculated without spin–orbit coupling, which would split Pt 5d."], "structure": {"cell": {"a": 6.597, "c": 3.97}, "sites": [["Sc", "3f", 0.4062, 0, 0], ["Pt", "3g", 0.7547, 0, 0.5], ["Cu", "1a", 0, 0, 0], ["Ge", "2d", "1/3", "2/3", 0.5]], "relaxed_in": "r²SCAN", "starting_structure": "a guess, made by putting other elements into another crystal's structure, and relaxing or resizing it with learned potentials"}, "values": {"filled_shells": {"Sc 3d": {"electrons_per_atom": 1.8, "centre_eV": -2.43, "lower_mark_eV": -6.4, "upper_mark_eV": -0.4}, "Pt 5d": {"electrons_per_atom": 9.0, "centre_eV": -3.89, "lower_mark_eV": -5.6, "upper_mark_eV": -1.9}, "Cu 3d": {"electrons_per_atom": 9.7, "centre_eV": -3.16, "lower_mark_eV": -4.9, "upper_mark_eV": -1.8}, "Ge 4s": {"electrons_per_atom": 1.4, "centre_eV": -9.4, "lower_mark_eV": -10.5, "upper_mark_eV": -4.2}, "Ge 4p": {"electrons_per_atom": 3.2, "centre_eV": -3.36, "lower_mark_eV": -5.9, "upper_mark_eV": -0.8}}, "states_at_the_fermi_level_per_eV_per_atom": 0.43, "mean_states_per_eV_per_atom_in_ranges_from_the_fermi_level": {"−1.5 to 0 eV": 0.54, "−0.3 to 0 eV": 0.43, "0 to 0.3 eV": 0.51, "0 to 1.5 eV": 0.45}, "shares_at_the_fermi_level_percent": {"Sc 3d": 41, "Pt 5d": 25, "Ge 4p": 10, "Cu 3d": 4, "Ge 4s": 2, "the rest": 18}, "states_at_the_fermi_level_per_eV_per_atom_of_its_element": {"Sc 3d": 0.53, "Pt 5d": 0.33, "Cu 3d": 0.15, "Ge 4s": 0.031, "Ge 4p": 0.19}}, "ground_state": {"method": "r²SCAN", "program": "our DFT code", "energy_above_hull_meV_per_atom": 22, "magnetic_order": "none"}, "notes_on_the_results": {"notes": ["Within 1.5 eV of the Fermi level the density of states, per eV and atom and averaged over about 0.1 eV, is highest (0.72) at −0.80 eV. Within 1.5 eV of the Fermi level it is lowest (0.24) at +1.35 eV."]}, "run_times": {"this_property": ["Our DFT code, r²SCAN single point with density of states (9 atoms, 324 k-points, 2,448-point k-mesh for the density of states): 25 s on 16 vCPUs (AMD EPYC)."]}}